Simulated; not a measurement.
{"property": "nucleation of a metal on a surface: a small cluster, flat against heaped", "metal": "Zn", "atoms": 6, "substrate": "Si(111), with one H on each top Si atom", "series": ["Zn clusters on Si(111), with one H on each top Si atom, by the number of atoms", "Clusters of 6 atoms on Si(111), with one H on each top Si atom, by the metal", "Clusters of 6 Zn atoms, by the substrate"], "slab": "The slab was cut from the bulk crystal, with 3 bilayers and an H-capped back. The lowest bilayer and its H are held. Its cell has 72 atoms.", "method": "Plane-wave PAW DFT, with a dipole correction, a 2×2 k-mesh and 0.03 eV of Gaussian smearing, from which the energies are extrapolated to none. r²SCAN+rVV10 (cutoff 510 eV) chose the structures. PBEsol (510 eV) and rev-vdW-DF2 (510 eV) relaxed those again wherever they give a value, with no wider search. All are on r²SCAN+rVV10's lattice. HSE06+D3(BJ) (510 eV) gives single points on r²SCAN+rVV10's structures. In the DFT code each final energy had a search for lower electronic states with collinear spins, which doesn't try every magnetic order. There is no spin–orbit, zero-point or thermal term, and no vibrations were calculated. The free atom is in each method's lowest state, which needn't be the real atom's.", "search": "The learned potentials PET-MAD-S v1.6.0 and PET-OMat-S v1.0.0 (with D3) and a third one relaxed 490 random, grown and altered starts, and any that split or came within 4.3 Å of its periodic image was dropped. r²SCAN+rVV10 at 450 eV on a 1×1 k-mesh shifted off Γ began to relax 21 of their low structures, and went on with 9, of which 5 had the full settings. A potential also chose some of the relaxations' steps, but every structure here ends on DFT's own forces (at most 0.06 eV/Å, or 0.08 in the other relaxed methods).", "definitions": "A cluster is heaped if an atom sits on top of others, or stands over 1.2 Å above one and clearly further from the slab, so an upright one counts. Any other is called flat, and can be tilted, puckered or even three-dimensional. Either may be a saddle. One under which a bond of the slab has parted counts apart, as reacted. Reactions, alloying and defects weren't searched for. But for their difference, the energies are of the lower of flat and heaped, and a positive binding is a gain.", "known_errors": "This method missed our own marks against measurements. In r²SCAN+rVV10, dimers' binding on metals had a median error of 47% (0.09 eV; always guessing the measured median gives 34%), too strong in 6 of 14, with the right sign in 10 of 11 changes over 0.1 eV. Lone atoms' binding, nearly all on metals, had a median error of 26% (0.53 eV; always guessing the measured median gives 15%), too strong in 21 of 26, with the right sign in 48 of 62 changes over 0.1 eV. Whether the flat cluster of six is the lower gave the observed wetting in 50 of 59 pairs, and wrongly said 'wets' in 9 and 'does not wet' in 0, while guessing that metals alone are wetted gets 50. No nitride, silica or passivated face was among these. A search of twice the effort from another seed, on 25 random pairs of this sort, ended over 0.1 eV lower for 8 of 129 structures and as much higher for 1 (by at most 1.2 eV, or 11% of that one's binding against free atoms). It found 6 forms that the first hadn't, and missed 3. With a denser mesh (and a metal one layer thicker) or a wider sheet, the binding per atom of 12 clusters of four against free atoms moved by at most 0.09 eV (2%). Heaped less flat moved by at most 0.11 eV (10% of its mean size), but for one case whose new search missed the lowest heap, by 2.0 eV.", "doubts": ["Some of these results are doubtful; see the notes after them."], "energies_eV": {"heaped less flat, for the whole cluster (positive if flat is lower)": {"r²SCAN+rVV10": 0.0, "PBEsol": -0.08, "rev-vdW-DF2": 0.01, "HSE06+D3(BJ)": 0.09}, "binding per atom, against lone adatoms": {"r²SCAN+rVV10": 0.38, "PBEsol": 0.41, "rev-vdW-DF2": 0.16, "HSE06+D3(BJ)": 0.16}, "binding of the last atom, against a lone adatom": {"r²SCAN+rVV10": 0.57, "PBEsol": 0.64, "rev-vdW-DF2": 0.24}, "energy per atom over the bulk metal": {"r²SCAN+rVV10": 1.21, "PBEsol": 1.1, "rev-vdW-DF2": 0.84}, "binding per atom, against free atoms": {"r²SCAN+rVV10": 0.48, "PBEsol": 0.48, "rev-vdW-DF2": 0.27, "HSE06+D3(BJ)": 0.41}, "binding against two clusters, of 4 and 2 atoms": {"r²SCAN+rVV10": 0.77, "PBEsol": 0.8, "rev-vdW-DF2": 0.35, "HSE06+D3(BJ)": 0.4}, "binding against two clusters, of 3 and 3 atoms": {"r²SCAN+rVV10": 0.91, "PBEsol": 0.95, "rev-vdW-DF2": 0.42}}, "agreement_on_the_sign": {"heaped less flat, for the whole cluster (positive if flat is lower)": "the methods disagree", "binding per atom, against lone adatoms": "all 4 methods agree"}, "reacted_over_the_lowest_intact_in_r²SCAN+rVV10_eV": -1.01, "structures_in_r²SCAN+rVV10": {"surface_cell_ang": [[11.53, 0.0], [-5.77, 9.99]], "flat": {"shape": "planar", "raised_atoms": 0, "distances_between_neighbours_ang": [2.54, 2.55, 2.55, 2.55, 2.55, 2.55, 2.87, 2.88, 2.88], "each_atom's_nearest_in_the_slab_ang": ["H 2.65, H 2.68", "H 2.62, H 2.69", "H 2.66, H 2.66", "H 2.22", "H 2.22", "H 2.22"], "heights_over_the_clean_slab's_highest_atom_but_H_ang": [3.18, 3.18, 3.2, 3.61, 3.62, 3.6], "largest_move_of_a_slab_atom_but_H_ang": 0.03, "bader_charge_e": 0.22, "atoms'_Hirshfeld_moments_muB": [0.0, 0.0, 0.0, 0.0, 0.0, 0.0], "moment_of_the_cell_muB": 0.0, "highest_filled_and_lowest_empty_level_on_the_mesh_from_the_vacuum_eV": [-5.1, -3.82], "binding_within_the_cluster_lifted_off_and_frozen_eV": 1.72, "binding_of_that_frozen_cluster_to_the_slab_eV": 1.16, "distance_to_its_periodic_image_ang": 6.5, "atoms_from_its_middle_ang": ["Zn -1.45 0.83 -0.22", "Zn 1.43 0.83 -0.22", "Zn 0.01 -1.66 -0.20", "Zn -2.49 -1.45 0.21", "Zn 2.51 -1.43 0.22", "Zn -0.01 2.89 0.20"], "nearest_slab_atoms_ang": ["H -1.95 -1.18 -1.92", "H 1.98 -1.18 -1.92", "H 0.02 2.24 -1.92", "H -3.84 2.19 -1.90", "H 3.87 2.19 -1.90", "H 0.01 -4.48 -1.90"]}, "heaped": {"shape": "three-dimensional", "raised_atoms": 2, "distances_between_neighbours_ang": [2.52, 2.52, 2.53, 2.56, 2.56, 2.57, 2.6, 2.61, 2.86], "each_atom's_nearest_in_the_slab_ang": ["H 2.44, H 2.61", "H 2.48", "H 3.06", "H 2.31", "H 2.42", "H 4.80"], "heights_over_the_clean_slab's_highest_atom_but_H_ang": [2.94, 3.49, 4.17, 3.63, 3.34, 5.76], "largest_move_of_a_slab_atom_but_H_ang": 0.04, "bader_charge_e": 0.17, "atoms'_Hirshfeld_moments_muB": [0.0, 0.0, 0.0, 0.0, 0.0, 0.0], "moment_of_the_cell_muB": 0.0, "highest_filled_and_lowest_empty_level_on_the_mesh_from_the_vacuum_eV": [-4.82, -3.89], "binding_within_the_cluster_lifted_off_and_frozen_eV": 2.18, "binding_of_that_frozen_cluster_to_the_slab_eV": 0.7, "distance_to_its_periodic_image_ang": 7.0, "atoms_from_its_middle_ang": ["Zn -1.79 1.49 -0.95", "Zn -1.12 -0.98 -0.39", "Zn 1.35 0.29 0.28", "Zn 1.09 -2.17 -0.26", "Zn 0.45 2.59 -0.55", "Zn 0.03 -1.23 1.88"], "nearest_slab_atoms_ang": ["H 1.93 -2.25 -2.41", "H 0.12 1.08 -2.42", "H -1.95 -2.20 -2.39", "H -3.92 1.09 -2.40", "H 1.91 4.42 -2.39", "H -1.96 4.49 -2.38"]}, "reacted": {"shape": "three-dimensional", "distances_between_neighbours_ang": [2.37, 2.48, 2.52, 2.59, 2.6, 2.62, 2.65, 2.73], "each_atom's_nearest_in_the_slab_ang": ["H 2.30", "H 2.42, Si 2.76, Si 2.83, Si 3.07, Si 3.14", "H 1.54, Si 2.41", "H 2.99", "Si 2.51", "H 1.63"], "heights_over_the_clean_slab's_highest_atom_but_H_ang": [2.97, 2.05, 2.51, 3.36, 2.45, 3.07], "slab_bonds_parted": {"H–Si": 2}, "largest_move_of_a_slab_atom_but_H_ang": 0.12, "bader_charge_e": 1.3, "atoms'_Hirshfeld_moments_muB": [0.0, 0.0, 0.0, 0.0, 0.0, 0.0], "moment_of_the_cell_muB": 0.0, "highest_filled_and_lowest_empty_level_on_the_mesh_from_the_vacuum_eV": [-4.78, -3.54], "distance_to_its_periodic_image_ang": 4.9, "atoms_from_its_middle_ang": ["Zn 0.76 3.51 0.23", "Zn 0.52 -1.44 -0.69", "Zn -1.55 -3.03 -0.23", "Zn 2.02 0.23 0.62", "Zn -0.08 1.19 -0.28", "Zn -1.66 -0.47 0.34"], "nearest_slab_atoms_ang": ["H -1.43 -4.14 0.84", "H -2.68 -1.74 0.40", "H 2.48 3.86 -1.26", "Si -1.43 -2.81 -2.62", "H 2.41 -2.84 -1.27", "H -3.31 0.49 -1.25", "Si 0.53 0.53 -2.62", "H -1.49 3.83 -1.26", "Si 0.46 -1.69 -3.50", "H 4.34 0.50 -1.24", "Si 2.41 -2.82 -2.78"]}}, "states_in_HSE06+D3(BJ)": {"flat": {"moment_of_the_cell_muB": 0.0, "highest_filled_and_lowest_empty_level_on_the_mesh_from_the_vacuum_eV": [-5.04, -3.55]}, "heaped": {"moment_of_the_cell_muB": 0.0, "highest_filled_and_lowest_empty_level_on_the_mesh_from_the_vacuum_eV": [-4.76, -3.64]}, "clean slab": {"band_edges_from_the_vacuum_on_a_3x3_mesh_through_Gamma_eV": [-5.15, -3.44]}, "D3's_part_of_heaped_less_flat_which_can_jump_with_coordination_eV": 0.17}, "lone_adatom": {"binding_against_the_free_atom_eV": {"r²SCAN+rVV10": 0.1, "PBEsol": 0.07, "rev-vdW-DF2": 0.1, "HSE06+D3(BJ)": 0.25}, "in_r²SCAN+rVV10": {"each_atom's_nearest_in_the_slab_ang": ["H 3.08, H 3.08, H 3.08"], "heights_over_the_clean_slab's_highest_atom_but_H_ang": [3.6], "largest_move_of_a_slab_atom_but_H_ang": 0.01, "bader_charge_e": 0.03, "atoms'_Hirshfeld_moments_muB": [0.0], "moment_of_the_cell_muB": 0.0, "highest_filled_and_lowest_empty_level_on_the_mesh_from_the_vacuum_eV": [-4.99, -3.7]}}, "free_atom's_unpaired_electrons": {"r²SCAN+rVV10": 0.0, "PBEsol": 0.0, "rev-vdW-DF2": 0.0, "HSE06+D3(BJ)": 0.0}, "bulk_metal_cohesive_energy_eV": {"r²SCAN+rVV10": 1.69, "PBEsol": 1.58, "rev-vdW-DF2": 1.1}, "clean_slab_in_r²SCAN+rVV10": {"band_edges_from_the_vacuum_on_a_3x3_mesh_through_Gamma_eV": [-4.92, -3.63]}, "other_runs": "Those of the lone adatom, the clean slab and the other references are in this pair's record of two atoms, and each smaller cluster's in its own.", "notes_on_the_results": {"doubts": ["The lone adatom is only metastable. A separate search found one that stretches or opens a bond of the surface, and is more strongly bound by 0.44 eV in r²SCAN+rVV10 (81% of its binding) and 0.36 eV in PBEsol (83% of its binding).", "With 6 Zn a learned potential gave a lower structure that came too near its periodic image, such as an endless chain, so a larger cell may hold a lower and longer shape.", "With 6 Zn a reacted structure lies lower in r²SCAN+rVV10, so the intact ones that the energies use are only metastable."]}, "run_times": ["relaxations with a learned potential, and not DFT, 5 runs (78 atoms): 1 to 26 s each on one shared H100.", "search for a cluster's structures on the learned potential PET-MAD-S v1.6.0 (78 atoms): 428 s on 8 vCPUs (AMD EPYC).", "search for a cluster's structures on the learned potential PET-OMat-S v1.0.0 (78 atoms): 430 s on 8 vCPUs (AMD EPYC).", "r²SCAN+rVV10 points of a first look at a cluster, in the DFT code, 8 runs (78 atoms): 63 to 152 s each on 8 vCPUs (AMD EPYC, AMD EPYC 9755, Intel Xeon).", "r²SCAN+rVV10 points of a first look at a cluster (first steps chosen on PET-MAD-S v1.6.0, corrected to them), in the DFT code, 4 runs (78 atoms): 61 to 203 s each on 8 vCPUs (AMD EPYC, Intel Xeon).", "r²SCAN+rVV10 points of a first look at a cluster (first steps chosen on PET-OMat-S v1.0.0, corrected to them), in the DFT code, 9 runs (78 atoms): 57 to 210 s each on 8 vCPUs (AMD EPYC, AMD EPYC 9755, Intel Xeon).", "r²SCAN+rVV10 points that relax a cluster, in the DFT code, 4 runs (78 atoms): 56 to 155 s each on 8 vCPUs (AMD EPYC, Intel Xeon).", "r²SCAN+rVV10 points that relax a cluster (first steps chosen on PET-OMat-S v1.0.0, corrected to them), in the DFT code, 5 runs (78 atoms): 99 to 132 s each on 8 vCPUs (AMD EPYC, AMD EPYC 9755, Intel Xeon).", "r²SCAN+rVV10 points that relax a cluster, with the search for lower states (first steps chosen on PET-OMat-S v1.0.0, corrected to them), in the DFT code, 3 runs (78 atoms): 148 to 208 s each on 16 vCPUs (AMD EPYC, AMD EPYC 9755, Intel Xeon 6975P-C).", "r²SCAN+rVV10 points that relax a cluster, with the search for lower states, in the DFT code, 2 runs (78 atoms): 182 to 231 s each on 16 vCPUs (AMD EPYC 9755, Intel Xeon).", "PBEsol points that relax a cluster, with the search for lower states (first steps chosen on PET-OMat-S v1.0.0, corrected to them), in the DFT code, 2 runs (78 atoms): 165 to 208 s each on 16 vCPUs (Intel Xeon).", "rev-vdW-DF2 points that relax a cluster, with the search for lower states (first steps chosen on PET-OMat-S v1.0.0, corrected to them), in the DFT code, 2 runs (78 atoms): 50 to 236 s each on 16 vCPUs (AMD EPYC, Intel Xeon).", "HSE06+D3(BJ) single point of a cluster on its slab, with the search for lower states, in the DFT code, 2 runs (78 atoms): 418 to 445 s each on 32 vCPUs (AMD EPYC).", "r²SCAN+rVV10 single points of a cluster lifted off its slab, with the search for lower states, in the DFT code, 2 runs (6 atoms): 91 to 106 s each on 8 vCPUs (AMD EPYC 9755)."]}